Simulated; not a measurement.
{"formula": "Ba3Ga2Te6", "space_group": "C2/c", "property": "Bader charges", "method": {"name": "r²SCAN+rVV10, with Bader's analysis of the density", "program": "our DFT code", "known_error": "In our tests on over 100 crystals, our DFT code's and VASP's mean charges of an element differed by 0.01 e in the median, and by about 0.3 e at most, in perchlorates, where our DFT code's match a calculation with all the electrons."}, "notes": ["Sites are numbered by element in the order of the structure's list, and are given only where an element's atoms differ by 0.05 e or more.", "A Bader charge is not an oxidation state: in a salt it's usually smaller, and in an alloy it also counts how the atoms share the space.", "Our own script averages the atoms' charges, and gives any maximum of the density on a bond between two like atoms of a non-metal or metalloid to those atoms.", "The values leave out spin–orbit coupling.", "The remaining notes are on the crystal's structure and ground state.", "The gap in r²SCAN+rVV10 is typically 20 to 30% too narrow, by our tests.", "With spin–orbit coupling a gap in r²SCAN+rVV10 is usually too narrow, so it needn't be nearer the real one than the gap without."], "caution": "The crystal's structure or ground state is in some doubt; see the notes after the results.", "values": {"mean_charges_e": {"Ba": 1.44, "Ga": 0.69, "Te": -0.95}, "charges_of_unlike_sites_e": {"Te1": -1.03, "Te2": -0.98, "Te3": -0.83}, "mean_basin_volumes_Å3": {"Ba": 29.9, "Ga": 16.9, "Te": 46.4}}, "structure": {"cell": {"a": 10.099, "b": 15.789, "c": 10.092, "beta": 90.97}, "sites": [["Ba", "4e", 0, 0.0381, 0.25], ["Ba", "8f", 0.0861, 0.3575, 0.0148], ["Ga", "8f", 0.1837, 0.1581, 0.5633], ["Te", "8f", 0.0705, 0.137, 0.9544], ["Te", "8f", 0.1757, 0.4603, 0.3265], ["Te", "8f", 0.22, 0.3072, 0.6776]], "relaxed_in": "r²SCAN+rVV10", "starting_structure": "a guess, made by putting other elements into another crystal's structure, and relaxing or resizing it with learned potentials"}, "ground_state": {"method": "r²SCAN+rVV10", "program": "our DFT code", "energy_above_hull_meV_per_atom": 37, "magnetic_order": "none"}, "notes_on_the_results": {"notes": ["The remaining notes are on the crystal's structure and ground state.", "The ground state's band edges weren't searched for again with spin–orbit coupling, so its gap with that may be too wide."]}, "run_times": {"this_property": ["Our DFT code, r²SCAN+rVV10 single point with Bader charges (22 atoms, 48 k-points): 32 s on 16 vCPUs (AMD EPYC)."]}}